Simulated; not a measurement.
{"formula": "Ba3Pt2ZrO9", "space_group": "P6_3/mmc", "property": "infrared spectrum", "method": {"name": "r²SCAN, from the harmonic vibrations at Γ and the Born charges", "program": "dft", "known_error": "In our tests of r²SCAN on 200 measured infrared and Raman lines of 41 crystals, half of the frequencies were within 1.6% and nine in ten within 7%, soft ones worst, but no intensity was compared with a measurement."}, "notes": ["By symmetry, the optical modes are 5A1g + 6E1g + 8E2g, seen in Raman spectra alone; 6A2u + 8E1u, seen in infrared spectra alone; and A1u + 2A2g + 6B1g + 2B1u + B2g + 6B2u + 7E2u, seen in neither.", "Only a few kinds of bond are examined in naming a mode's motion, so it may also stretch others.", "The lines are at their harmonic, transverse frequencies. Stability away from Γ wasn't calculated. Intensities are areas, averaged over directions and for a mole of the formula as it's written. A relative one has the largest as 100, and is null where symmetry forbids the line. Brackets give the direction of the field that is absorbed. Only the main shares of the kinetic energy are given.", "The values leave out spin–orbit coupling.", "The remaining notes are on the crystal's structure and ground state.", "In our tests on compounds of Rh, Ir, Pd, Pt or Au with oxygen or a halogen, the gap in r²SCAN was typically 30 to 50% narrower than HSE06's, which may itself be too wide.", "With spin–orbit coupling a gap in r²SCAN is usually too narrow, so it needn't be nearer the real one than the gap without."], "caution": "Some of these results are doubtful; see the notes after them.", "structure": {"cell": {"a": 5.809, "c": 14.701}, "sites": [["Ba", "2b", 0, 0, 0.25], ["Ba", "4f", "1/3", "2/3", 0.0907], ["Pt", "4f", "1/3", "2/3", 0.6575], ["Zr", "2a", 0, 0, 0], ["O", "6h", 0.516, 0.032, 0.25], ["O", "12k", 0.1686, 0.3372, 0.5805]], "relaxed_in": "r²SCAN", "starting_structure": "a guess, made by putting other elements into another crystal's structure, and relaxing or resizing it with learned potentials"}, "values": {"infrared_active_lines": 14, "strongest_line_cm-1": 671, "its_intensity_km_per_mol": 2891, "total_intensity_km_per_mol": 13767, "highest_polar_longitudinal_frequency_cm-1": 763, "lines": [{"frequency_cm-1": 46, "symmetry": "E2u", "relative_intensity": null, "raman_active": false, "kinetic_energy": "Ba 38%, Pt 28%, O 20%"}, {"frequency_cm-1": 59, "symmetry": "E1g", "relative_intensity": null, "raman_active": true, "kinetic_energy": "O 54%, Pt 29%, Ba 17%"}, {"frequency_cm-1": 67, "symmetry": "E2g", "relative_intensity": null, "raman_active": true, "kinetic_energy": "Ba 66%, Pt 23%"}, {"frequency_cm-1": 71, "symmetry": "A2u (∥ c)", "relative_intensity": 8, "raman_active": false, "kinetic_energy": "Ba 68%, Pt 20%"}, {"frequency_cm-1": 76, "symmetry": "B2u", "relative_intensity": null, "raman_active": false, "kinetic_energy": "Ba 98%"}, {"frequency_cm-1": 79, "symmetry": "B1g", "relative_intensity": null, "raman_active": false, "kinetic_energy": "Ba 99%"}, {"frequency_cm-1": 83, "symmetry": "A1g", "relative_intensity": null, "raman_active": true, "kinetic_energy": "Ba 99%"}, {"frequency_cm-1": 86, "symmetry": "A2u (∥ c)", "relative_intensity": 5, "raman_active": false, "kinetic_energy": "Ba 87%"}, {"frequency_cm-1": 95, "symmetry": "A2g", "relative_intensity": null, "raman_active": false, "kinetic_energy": "O 100%"}, {"frequency_cm-1": 97, "symmetry": "E1u (⊥ c)", "relative_intensity": 0, "raman_active": false, "kinetic_energy": "Ba 94%"}, {"frequency_cm-1": 101, "symmetry": "B1g", "relative_intensity": null, "raman_active": false, "kinetic_energy": "Ba 98%"}, {"frequency_cm-1": 102, "symmetry": "E2g", "relative_intensity": null, "raman_active": true, "kinetic_energy": "Ba 78%, O 19%"}, {"frequency_cm-1": 110, "symmetry": "E1g", "relative_intensity": null, "raman_active": true, "kinetic_energy": "Ba 83%"}, {"frequency_cm-1": 110, "symmetry": "E1u (⊥ c)", "relative_intensity": 29, "raman_active": false, "kinetic_energy": "Ba 62%, Pt 27%"}, {"frequency_cm-1": 110, "symmetry": "E2u", "relative_intensity": null, "raman_active": false, "kinetic_energy": "Ba 60%, Pt 22%, O 16%"}, {"frequency_cm-1": 120, "symmetry": "E2g", "relative_intensity": null, "raman_active": true, "kinetic_energy": "Ba 46%, O 33%, Pt 21%"}, {"frequency_cm-1": 131, "symmetry": "B1g", "relative_intensity": null, "raman_active": false, "kinetic_energy": "Pt 86%"}, {"frequency_cm-1": 144, "symmetry": "E2g", "relative_intensity": null, "raman_active": true, "kinetic_energy": "O 56%, Pt 35%"}, {"frequency_cm-1": 164, "symmetry": "B2g", "relative_intensity": null, "raman_active": false, "kinetic_energy": "O 100%"}, {"frequency_cm-1": 165, "symmetry": "B2u", "relative_intensity": null, "raman_active": false, "kinetic_energy": "Zr 48%, Pt 27%, O 24%"}, {"frequency_cm-1": 173, "symmetry": "B1u", "relative_intensity": null, "raman_active": false, "kinetic_energy": "O 100%"}, {"frequency_cm-1": 201, "symmetry": "E1u (⊥ c)", "relative_intensity": 0, "raman_active": false, "kinetic_energy": "O 60%, Zr 26%"}, {"frequency_cm-1": 222, "symmetry": "E1g", "relative_intensity": null, "raman_active": true, "kinetic_energy": "Pt 56%, O 44%"}, {"frequency_cm-1": 234, "symmetry": "A1u", "relative_intensity": null, "raman_active": false, "kinetic_energy": "O 100%"}, {"frequency_cm-1": 239, "symmetry": "A2u (∥ c)", "relative_intensity": 3, "raman_active": false, "kinetic_energy": "Zr 64%, O 18%, Pt 16%"}, {"frequency_cm-1": 247, "symmetry": "E2u", "relative_intensity": null, "raman_active": false, "kinetic_energy": "Zr 60%, Pt 30%"}, {"frequency_cm-1": 248, "symmetry": "E2u", "relative_intensity": null, "raman_active": false, "kinetic_energy": "O 89%"}, {"frequency_cm-1": 251, "symmetry": "E1u (⊥ c)", "relative_intensity": 5, "raman_active": false, "kinetic_energy": "O 74%, Zr 23%"}, {"frequency_cm-1": 254, "symmetry": "A1g", "relative_intensity": null, "raman_active": true, "kinetic_energy": "Pt 81%, O 19%"}, {"frequency_cm-1": 283, "symmetry": "E1u (⊥ c)", "relative_intensity": 42, "raman_active": false, "kinetic_energy": "O 63%, Zr 36%"}, {"frequency_cm-1": 291, "symmetry": "E2u", "relative_intensity": null, "raman_active": false, "kinetic_energy": "O 77%"}, {"frequency_cm-1": 296, "symmetry": "A2g", "relative_intensity": null, "raman_active": false, "kinetic_energy": "O 100%"}, {"frequency_cm-1": 299, "symmetry": "B2u", "relative_intensity": null, "raman_active": false, "kinetic_energy": "Pt 65%, Zr 31%"}, {"frequency_cm-1": 307, "symmetry": "B1u", "relative_intensity": null, "raman_active": false, "kinetic_energy": "O 100%"}, {"frequency_cm-1": 312, "symmetry": "A2u (∥ c)", "relative_intensity": 42, "raman_active": false, "kinetic_energy": "O 75%, Zr 19%"}, {"frequency_cm-1": 324, "symmetry": "E2g", "relative_intensity": null, "raman_active": true, "kinetic_energy": "O 99%"}, {"frequency_cm-1": 335, "symmetry": "E1g", "relative_intensity": null, "raman_active": true, "kinetic_energy": "O 99%"}, {"frequency_cm-1": 336, "symmetry": "B1g", "relative_intensity": null, "raman_active": false, "kinetic_energy": "O 98%"}, {"frequency_cm-1": 364, "symmetry": "A1g", "relative_intensity": null, "raman_active": true, "kinetic_energy": "O 85%"}, {"frequency_cm-1": 367, "symmetry": "E1u (⊥ c)", "relative_intensity": 18, "raman_active": false, "kinetic_energy": "O 90%"}, {"frequency_cm-1": 368, "symmetry": "B2u", "relative_intensity": null, "raman_active": false, "kinetic_energy": "O 82%, Zr 16%"}, {"frequency_cm-1": 368, "symmetry": "E2g", "relative_intensity": null, "raman_active": true, "kinetic_energy": "O 92%"}, {"frequency_cm-1": 451, "symmetry": "E2u", "relative_intensity": null, "raman_active": false, "kinetic_energy": "O 93%", "motion": "stretches Pt–O"}, {"frequency_cm-1": 456, "symmetry": "E1g", "relative_intensity": null, "raman_active": true, "kinetic_energy": "O 94%", "motion": "stretches Pt–O"}, {"frequency_cm-1": 488, "symmetry": "A2u (∥ c)", "relative_intensity": 55, "raman_active": false, "kinetic_energy": "O 85%", "motion": "stretches Pt–O"}, {"frequency_cm-1": 530, "symmetry": "E1u (⊥ c)", "relative_intensity": 90, "raman_active": false, "kinetic_energy": "O 90%", "motion": "stretches Pt–O"}, {"frequency_cm-1": 538, "symmetry": "E2g", "relative_intensity": null, "raman_active": true, "kinetic_energy": "O 92%", "motion": "stretches Pt–O"}, {"frequency_cm-1": 538, "symmetry": "B1g", "relative_intensity": null, "raman_active": false, "kinetic_energy": "O 90%", "motion": "stretches Pt–O"}, {"frequency_cm-1": 589, "symmetry": "B2u", "relative_intensity": null, "raman_active": false, "kinetic_energy": "O 96%", "motion": "stretches Pt–O"}, {"frequency_cm-1": 592, "symmetry": "A1g", "relative_intensity": null, "raman_active": true, "kinetic_energy": "O 97%", "motion": "stretches Pt–O"}, {"frequency_cm-1": 651, "symmetry": "E2u", "relative_intensity": null, "raman_active": false, "kinetic_energy": "O 97%", "motion": "stretches Pt–O and Zr–O"}, {"frequency_cm-1": 665, "symmetry": "A2u (∥ c)", "relative_intensity": 80, "raman_active": false, "kinetic_energy": "O 97%", "motion": "stretches Zr–O and Pt–O"}, {"frequency_cm-1": 671, "symmetry": "E1u (⊥ c)", "relative_intensity": 100, "raman_active": false, "kinetic_energy": "O 97%", "motion": "stretches Pt–O and Zr–O"}, {"frequency_cm-1": 675, "symmetry": "E1g", "relative_intensity": null, "raman_active": true, "kinetic_energy": "O 98%", "motion": "stretches Pt–O and Zr–O"}, {"frequency_cm-1": 691, "symmetry": "E2g", "relative_intensity": null, "raman_active": true, "kinetic_energy": "O 98%", "motion": "stretches Pt–O and Zr–O"}, {"frequency_cm-1": 765, "symmetry": "B2u", "relative_intensity": null, "raman_active": false, "kinetic_energy": "O 93%", "motion": "stretches Zr–O and Pt–O"}, {"frequency_cm-1": 808, "symmetry": "B1g", "relative_intensity": null, "raman_active": false, "kinetic_energy": "O 98%", "motion": "stretches Pt–O and Zr–O"}, {"frequency_cm-1": 810, "symmetry": "A1g", "relative_intensity": null, "raman_active": true, "kinetic_energy": "O 98%", "motion": "stretches Pt–O and Zr–O"}]}, "ground_state": {"method": "r²SCAN", "program": "dft", "energy_above_hull_meV_per_atom": 0, "magnetic_order": "none"}, "notes_on_the_results": {"notes": ["The second strongest line, at 530 cm⁻¹, is 90% as strong as the strongest, so a small error could make them change places.", "The Born charges, as means over directions and each element's atoms, are 2.90 for Ba, 2.73 for Pt, 6.85 for Zr and −2.34 for O. A line's dipole needn't follow from the mean Born charges, since their principal values run from 2.19 to 3.83 for Pt and from −4.50 to −1.10 for O.", "The remaining notes are on the crystal's structure and ground state.", "The ground state's band edges weren't searched for again with spin–orbit coupling, so its gap with that may be too wide."]}, "run_times": {"this_property": ["r²SCAN DFPT Γ-point phonons, permittivity and Born charges with their ground state (30 atoms, 50 k-points, further k-points of its own for the field's response): 2.6 min on 16 vCPUs (Intel Xeon)."]}}